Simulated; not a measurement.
{"material": "P3₁21 Te(10-10) on I4₁/amd ZrSiO₄(100)", "family": "junctions of semiconductors and insulators", "design": {"substrate": "ZrSiO4", "film": "Te", "fit": 1}, "method": "One abrupt interface between two stoichiometric slabs in vacuum, at 0 K, with the film strained to the substrate. Indices are on the axes of each space group's standard setting. Each crystal was relaxed beforehand in r²SCAN+rVV10 in VASP. The learned potential PET-MAD ranked its faces and endings, and with D3 chose the arrangement, and but for magnetic metals and some other magnets set the film's thinning and inner displacements and each slab's far face, which DFT holds as they are. r²SCAN+rVV10 in our DFT code (PAW, 480 eV, dipole correction) relaxed up to 6 Å on each side of the interface, and the same atoms of each slab alone, for up to three pairs of endings. The values are those of the pair with the highest work of separation less the cost of its two cuts, which is the potential's less what the bare slabs gain in DFT. Band edges are those of the unstrained bulk crystals in HSE06, plus any spin–orbit shift from r²SCAN in VASP, lined up by the atoms' potentials in each slab's middle, and followed to the interface along any field there.", "check_against_measurements": {"summary": "The valence offsets were compared with published measurements on 103 pairs, whatever face was measured, and the conduction offsets on 40, many of them derived from measured gaps. They were 0.91 and 0.93 eV off (root mean square). Half of the valence offsets were within 0.38 eV, but 19 missed by over 1 eV, and the worst by 3.9 eV. Sorted afterwards, those with a face that is said to be made neutral by a partly filled plane, or with a warning of a field, did no better than predicting no change, and those with a gap of over 6 eV were about 1.2 eV off. The work and the dipole are unchecked. About a fifth of the library was added after this comparison: most of its magnets, ordered alloys and semimetals, every crystal of over 24 atoms, and those with Pr, Nd or a noble gas.", "properties": {"valence offset": {"bar": "missed, with a mean error in a change of 0.92 eV, against a bar of 0.35 and 1.76 for predicting no change", "least_change_taken_as_resolved": "0.95 eV"}, "conduction offset": {"bar": "missed, with a mean error in a change of 0.70 eV, against a bar of 0.35 and 1.42 for predicting no change", "least_change_taken_as_resolved": "0.95 eV"}}}, "warnings": ["Nothing tests how far the two crystals would react in time, or whether this interface could be grown. Other faces, endings or oxygen contents can give very different values."], "substrate": {"formula": "ZrSiO4", "space_group": "I4_1/amd", "lattice_lengths_A": [6.605, 6.605, 5.99], "face": "(100)", "cells_in_the_ending": 1, "outer_planes_before_relaxing": "O₂, Zr₂Si₂O₄ at 1.2 Å, O₂ at 2.4 Å", "on_the_relaxed_bare_face": "each element's outermost atom lies at a depth of 0.0 Å for O, 1.1 Å for Si and 1.2 Å for Zr", "hse06_gap_eV": 6.49, "r2scan_rvv10_gap_without_spin_orbit_coupling_eV": 5.27, "spin_orbit_coupling_included": true, "bare_ionisation_energy_eV": 9.01, "bare_electron_affinity_eV": 2.52}, "film": {"formula": "Te", "space_group": "P3_121", "lattice_lengths_A": [4.467, 4.467, 5.95], "face": "(10-10)", "cells_in_the_ending": 1, "outer_planes_before_relaxing": "Te, Te at 1.0 Å, Te at 2.1 Å", "note": "The lattice lengths are the unstrained crystal's, and the bare levels the strained film's.", "hse06_gap_eV": 0.41, "r2scan_rvv10_gap_without_spin_orbit_coupling_eV": 0.34, "spin_orbit_coupling_included": true, "bare_ionisation_energy_eV": 4.7, "bare_electron_affinity_eV": 4.29}, "fit": "3 cells of Te(10-10) on 2 of ZrSiO₄(100), with [0001] along [001], in 79.1 Å² and 198 atoms; the film is strained by +0.7% and −1.4% in the plane and +0.3% along its normal", "values": {"valence_offset_eV": 3.46, "conduction_offset_eV": -2.61, "work_of_separation_J_per_m2": 0.39, "shortest_distance_across_A": 3.08, "interface_dipole_eV": -0.84, "alignment": "straddling (type I), with the lower conduction edge in Te and the higher valence edge in Te"}, "standard_errors": {}, "definitions": {"valence_offset_eV": "The film's valence edge less the substrate's.", "conduction_offset_eV": "The film's conduction edge less the substrate's.", "work_of_separation_J_per_m2": "The energy to part the interface into two relaxed slabs, with the film still strained.", "shortest_distance_across_A": "The shortest distance between an atom of the substrate and one of the film.", "interface_dipole_eV": "How far joining raises the film's levels against the substrate's, from where a common vacuum level puts them."}, "search": ["the learned potential PET-MAD, with D3's dispersion, relaxed 32 placings, and has a work of separation of 0.40 J/m² for this one", "ZrSiO₄ ends, before relaxing and in one cell of its face, in O₂, Zr₂Si₂O₄ at 1.2 Å, O₂ at 2.4 Å", "Te ends, before relaxing and in one cell of its face, in Te, Te at 1.0 Å, Te at 2.1 Å", "Te is chiral, and the search may have laid it in either hand"], "other_endings": [], "bonding": "shortest distance across 3.08 Å (Te–O, the film's atom first); contacts within 1.17 times their covalent radii and 0.7 Å of both atoms' shortest: Te–Zr 3.8 per nm² at 3.34–3.58 Å", "structure": {"cell_A": [[5.99, 0.0, 0.0], [0.0, 13.211, 0.0], [0.0, 0.0, 56.0]], "symbols": "O O Zr Zr Si Si O O O O O O O O Zr Zr Si Si O O O O O O O O Zr Zr Si Si O O O O O O O O Zr Zr Si Si O O O O O O O O Zr Zr Si Si O O O O O O O O Zr Zr Si Si O O O O O O O O Zr Zr Si Si O O O O O O O O Zr Zr Si Si O O O O O O O O Zr Zr Si Si O O O O O O O O Zr Zr Si Si O O O O O O O O Zr Zr Si Si O O O O O O O O Zr Zr Si Si O O O O O O Te Te Te Te Te Te Te Te Te Te Te Te Te Te Te Te Te Te Te Te Te Te Te Te Te Te Te Te Te Te Te Te Te Te Te Te Te Te Te Te Te Te Te Te Te Te Te Te Te Te Te Te Te Te", "substrate_atoms": 144, "positions_from_the_learned_potential_A": [[4.75, 3.3, 6.83], [5.73, 13.21, 6.83], [1.43, 13.21, 8.05], [3.07, 3.3, 8.05], [5.96, 3.3, 7.89], [4.52, 13.21, 7.89], [1.11, 2.11, 7.87], [3.39, 1.19, 7.88], [1.11, 4.49, 7.87], [3.39, 5.41, 7.87], [5.5, 13.21, 9.24], [4.98, 3.3, 9.24], [1.9, 13.21, 10.09], [2.59, 3.3, 10.09], [4.51, 3.3, 11.3], [5.97, 13.21, 11.3], [2.99, 13.21, 11.3], [1.51, 3.3, 11.3], [4.06, 5.38, 11.31], [0.44, 4.52, 11.31], [4.06, 1.22, 11.31], [0.44, 2.08, 11.31], [2.57, 3.3, 12.52], [1.92, 0.0, 12.52], [4.92, 3.3, 13.39], [5.57, 0.0, 13.39], [1.5, 0.0, 14.61], [2.99, 3.3, 14.61], [0.0, 3.3, 14.61], [4.49, 0.0, 14.61], [1.07, 2.08, 14.61], [3.42, 1.22, 14.61], [1.07, 4.52, 14.61], [3.42, 5.39, 14.61], [5.57, 0.0, 15.83], [4.92, 3.3, 15.83], [1.92, 0.0, 16.69], [2.57, 3.3, 16.69], [4.49, 3.3, 17.91], [0.0, 0.0, 17.91], [2.99, 0.0, 17.91], [1.5, 3.3, 17.91], [4.07, 5.39, 17.91], [0.42, 4.52, 17.91], [4.07, 1.22, 17.91], [0.42, 2.08, 17.91], [2.57, 3.3, 19.13], [1.92, 0.0, 19.13], [4.92, 3.3, 19.99], [5.57, 0.0, 19.99], [1.52, 0.0, 21.21], [2.98, 3.3, 21.21], [5.98, 3.3, 21.21], [4.5, 0.0, 21.22], [1.06, 2.08, 21.22], [3.43, 1.22, 21.22], [1.06, 4.52, 21.21], [3.43, 5.38, 21.21], [5.58, 0.0, 22.44], [4.91, 3.3, 22.44], [1.97, 0.01, 23.29], [2.54, 3.3, 23.29], [4.45, 3.3, 24.48], [0.06, 13.2, 24.48], [2.96, 0.0, 24.61], [1.53, 3.3, 24.6], [4.1, 5.42, 24.64], [0.41, 4.5, 24.6], [4.1, 1.19, 24.66], [0.41, 2.1, 24.61], [2.7, 3.33, 25.71], [1.79, 6.64, 25.67], [4.75, 9.91, 6.83], [5.73, 6.6, 6.83], [1.43, 6.6, 8.05], [3.07, 9.91, 8.05], [5.96, 9.91, 7.89], [4.52, 6.6, 7.89], [1.11, 8.72, 7.87], [3.39, 7.79, 7.88], [1.11, 11.1, 7.87], [3.39, 12.02, 7.87], [5.5, 6.6, 9.24], [4.98, 9.91, 9.24], [1.9, 6.6, 10.09], [2.59, 9.91, 10.09], [4.51, 9.91, 11.3], [5.97, 6.61, 11.3], [2.99, 6.6, 11.3], [1.51, 9.91, 11.3], [4.06, 11.99, 11.31], [0.44, 11.13, 11.31], [4.06, 7.83, 11.31], [0.44, 8.69, 11.31], [2.57, 9.91, 12.52], [1.92, 6.61, 12.52], [4.92, 9.91, 13.39], [5.57, 6.61, 13.39], [1.5, 6.61, 14.61], [2.99, 9.91, 14.61], [0.0, 9.91, 14.61], [4.49, 6.61, 14.61], [1.07, 8.69, 14.61], [3.42, 7.82, 14.61], [1.07, 11.13, 14.61], [3.42, 11.99, 14.61], [5.57, 6.61, 15.83], [4.92, 9.91, 15.83], [1.92, 6.61, 16.69], [2.57, 9.91, 16.69], [4.49, 9.91, 17.91], [0.0, 6.61, 17.91], [2.99, 6.61, 17.91], [1.5, 9.91, 17.91], [4.07, 11.99, 17.91], [0.42, 11.13, 17.91], [4.07, 7.82, 17.91], [0.42, 8.69, 17.91], [2.57, 9.91, 19.13], [1.92, 6.61, 19.13], [4.92, 9.91, 19.99], [5.57, 6.61, 19.99], [1.51, 6.6, 21.2], [2.98, 9.91, 21.19], [0.0, 9.91, 21.2], [4.5, 6.61, 21.21], [1.06, 8.69, 21.21], [3.43, 7.83, 21.21], [1.06, 11.13, 21.2], [3.43, 11.99, 21.22], [5.58, 6.6, 22.43], [4.9, 9.92, 22.42], [1.97, 6.58, 23.26], [2.52, 9.92, 23.26], [4.44, 9.91, 24.43], [0.06, 6.61, 24.47], [2.96, 6.6, 24.58], [1.53, 9.91, 24.58], [4.08, 12.01, 24.59], [0.4, 11.1, 24.61], [4.08, 7.81, 24.54], [0.39, 8.72, 24.58], [2.72, 9.87, 25.66], [1.79, 13.19, 25.72], [0.77, 1.51, 49.17], [2.8, 13.04, 48.26], [4.79, 1.57, 47.15], [0.9, 12.59, 45.24], [2.92, 2.04, 44.23], [4.92, 12.6, 43.21], [0.93, 1.59, 41.38], [2.92, 13.05, 40.36], [4.92, 1.59, 39.33], [0.93, 12.59, 37.5], [2.92, 2.04, 36.48], [4.92, 12.6, 35.45], [0.93, 1.59, 33.62], [2.92, 13.05, 32.6], [4.94, 1.57, 31.55], [1.09, 12.55, 29.82], [2.97, 1.82, 28.7], [5.04, 12.58, 27.82], [0.77, 5.92, 49.17], [2.8, 4.23, 48.26], [4.79, 5.97, 47.15], [0.9, 3.78, 45.24], [2.92, 6.44, 44.23], [4.92, 3.79, 43.21], [0.93, 5.99, 41.38], [2.92, 4.24, 40.36], [4.92, 6.0, 39.33], [0.93, 3.79, 37.5], [2.92, 6.44, 36.48], [4.92, 3.79, 35.45], [0.93, 5.99, 33.62], [2.92, 4.24, 32.6], [4.93, 5.98, 31.55], [1.01, 3.65, 29.67], [3.05, 6.21, 28.69], [4.92, 3.62, 27.75], [0.77, 10.32, 49.17], [2.8, 8.64, 48.26], [4.79, 10.38, 47.15], [0.9, 8.18, 45.24], [2.92, 10.85, 44.23], [4.92, 8.2, 43.21], [0.93, 10.39, 41.38], [2.92, 8.64, 40.36], [4.92, 10.4, 39.33], [0.93, 8.19, 37.5], [2.92, 10.85, 36.48], [4.92, 8.2, 35.45], [0.93, 10.39, 33.62], [2.92, 8.64, 32.6], [4.93, 10.37, 31.57], [1.08, 8.07, 29.6], [3.01, 10.84, 28.69], [5.08, 7.84, 27.63]], "relaxed_positions_A": [[4.75, 3.3, 6.83], [5.73, 13.21, 6.83], [1.43, 13.21, 8.05], [3.07, 3.3, 8.05], [5.96, 3.3, 7.89], [4.52, 13.21, 7.89], [1.11, 2.11, 7.87], [3.39, 1.19, 7.88], [1.11, 4.49, 7.87], [3.39, 5.41, 7.87], [5.5, 13.21, 9.24], [4.98, 3.3, 9.24], [1.9, 13.21, 10.09], [2.59, 3.3, 10.09], [4.51, 3.3, 11.3], [5.97, 13.21, 11.3], [2.99, 13.21, 11.3], [1.51, 3.3, 11.3], [4.06, 5.38, 11.31], [0.44, 4.52, 11.31], [4.06, 1.22, 11.31], [0.44, 2.08, 11.31], [2.57, 3.3, 12.52], [1.92, 0.0, 12.52], [4.92, 3.3, 13.39], [5.57, 0.0, 13.39], [1.5, 0.0, 14.61], [2.99, 3.3, 14.61], [0.0, 3.3, 14.61], [4.49, 0.0, 14.61], [1.07, 2.08, 14.61], [3.42, 1.22, 14.61], [1.07, 4.52, 14.61], [3.42, 5.39, 14.61], [5.57, 0.0, 15.83], [4.92, 3.3, 15.83], [1.92, 0.0, 16.69], [2.57, 3.3, 16.69], [4.49, 3.3, 17.91], [0.0, 0.0, 17.91], [2.99, 0.0, 17.91], [1.5, 3.3, 17.91], [4.07, 5.39, 17.91], [0.42, 4.52, 17.91], [4.07, 1.22, 17.91], [0.42, 2.08, 17.91], [2.57, 3.3, 19.13], [1.92, 0.0, 19.13], [4.92, 3.3, 19.99], [5.57, 0.0, 19.99], [1.51, 0.0, 21.22], [2.98, 3.3, 21.22], [5.98, 3.3, 21.22], [4.5, 0.0, 21.22], [1.06, 2.08, 21.21], [3.43, 1.22, 21.22], [1.06, 4.52, 21.21], [3.43, 5.38, 21.21], [5.59, 0.0, 22.44], [4.9, 3.3, 22.44], [1.97, 0.02, 23.29], [2.53, 3.3, 23.29], [4.44, 3.3, 24.49], [0.06, 13.21, 24.49], [2.96, 0.0, 24.61], [1.53, 3.3, 24.6], [4.11, 5.42, 24.64], [0.4, 4.5, 24.6], [4.1, 1.19, 24.66], [0.4, 2.11, 24.61], [2.7, 3.32, 25.7], [1.78, 6.63, 25.68], [4.75, 9.91, 6.83], [5.73, 6.6, 6.83], [1.43, 6.6, 8.05], [3.07, 9.91, 8.05], [5.96, 9.91, 7.89], [4.52, 6.6, 7.89], [1.11, 8.72, 7.87], [3.39, 7.79, 7.88], [1.11, 11.1, 7.87], [3.39, 12.02, 7.87], [5.5, 6.6, 9.24], [4.98, 9.91, 9.24], [1.9, 6.6, 10.09], [2.59, 9.91, 10.09], [4.51, 9.91, 11.3], [5.97, 6.61, 11.3], [2.99, 6.6, 11.3], [1.51, 9.91, 11.3], [4.06, 11.99, 11.31], [0.44, 11.13, 11.31], [4.06, 7.83, 11.31], [0.44, 8.69, 11.31], [2.57, 9.91, 12.52], [1.92, 6.61, 12.52], [4.92, 9.91, 13.39], [5.57, 6.61, 13.39], [1.5, 6.61, 14.61], [2.99, 9.91, 14.61], [0.0, 9.91, 14.61], [4.49, 6.61, 14.61], [1.07, 8.69, 14.61], [3.42, 7.82, 14.61], [1.07, 11.13, 14.61], [3.42, 11.99, 14.61], [5.57, 6.61, 15.83], [4.92, 9.91, 15.83], [1.92, 6.61, 16.69], [2.57, 9.91, 16.69], [4.49, 9.91, 17.91], [0.0, 6.61, 17.91], [2.99, 6.61, 17.91], [1.5, 9.91, 17.91], [4.07, 11.99, 17.91], [0.42, 11.13, 17.91], [4.07, 7.82, 17.91], [0.42, 8.69, 17.91], [2.57, 9.91, 19.13], [1.92, 6.61, 19.13], [4.92, 9.91, 19.99], [5.57, 6.61, 19.99], [1.51, 6.6, 21.21], [2.98, 9.91, 21.21], [-0.0, 9.91, 21.21], [4.5, 6.61, 21.22], [1.06, 8.69, 21.21], [3.43, 7.83, 21.21], [1.06, 11.13, 21.21], [3.43, 11.99, 21.21], [5.59, 6.6, 22.43], [4.9, 9.91, 22.42], [1.97, 6.58, 23.27], [2.51, 9.92, 23.26], [4.43, 9.91, 24.45], [0.06, 6.61, 24.49], [2.96, 6.6, 24.59], [1.53, 9.91, 24.59], [4.08, 12.01, 24.58], [0.39, 11.1, 24.61], [4.09, 7.8, 24.55], [0.39, 8.72, 24.59], [2.73, 9.89, 25.67], [1.78, 13.2, 25.71], [0.81, 1.45, 49.14], [2.84, 12.98, 48.23], [4.83, 1.51, 47.11], [0.94, 12.53, 45.21], [2.96, 1.98, 44.2], [4.96, 12.54, 43.17], [0.96, 1.53, 41.34], [2.96, 12.99, 40.32], [4.96, 1.53, 39.29], [0.96, 12.54, 37.46], [2.96, 1.98, 36.44], [4.96, 12.54, 35.41], [0.96, 1.53, 33.58], [2.96, 12.99, 32.56], [4.96, 1.54, 31.53], [1.09, 12.54, 29.82], [2.99, 1.84, 28.73], [5.05, 12.51, 27.81], [0.81, 5.86, 49.14], [2.84, 4.17, 48.23], [4.83, 5.91, 47.11], [0.94, 3.72, 45.21], [2.96, 6.38, 44.2], [4.96, 3.73, 43.17], [0.96, 5.93, 41.34], [2.96, 4.18, 40.32], [4.96, 5.94, 39.29], [0.96, 3.73, 37.46], [2.96, 6.38, 36.44], [4.96, 3.73, 35.41], [0.96, 5.93, 33.58], [2.96, 4.18, 32.56], [4.96, 5.94, 31.53], [1.04, 3.66, 29.69], [3.03, 6.28, 28.72], [4.95, 3.65, 27.77], [0.81, 10.26, 49.14], [2.84, 8.58, 48.23], [4.83, 10.32, 47.11], [0.94, 8.12, 45.21], [2.96, 10.79, 44.2], [4.96, 8.14, 43.17], [0.96, 10.33, 41.34], [2.96, 8.58, 40.32], [4.96, 10.34, 39.29], [0.96, 8.13, 37.46], [2.96, 10.79, 36.44], [4.96, 8.14, 35.41], [0.96, 10.33, 33.58], [2.96, 8.58, 32.56], [4.96, 10.34, 31.54], [1.08, 8.09, 29.68], [3.01, 10.79, 28.73], [5.08, 7.92, 27.68]], "largest_force_eV_per_A": 0.04}, "run_times": ["structure search with the learned potential PET-MAD and D3 (198 atoms): 450 s on 16 vCPUs (AMD EPYC).", "r²SCAN+rVV10 potentials and edges of a bulk crystal in our DFT code, 2 runs (3 to 12 atoms): 4 to 5 s each on 16 vCPUs (AMD EPYC).", "HSE06 band edges of a bulk crystal in our DFT code, 2 runs (3 to 12 atoms): 7 to 9 s each on 16 vCPUs (AMD EPYC).", "r²SCAN+rVV10 relaxation of a slab in our DFT code, 3 runs (54 to 198 atoms): 76 to 1,229 s each on 16 vCPUs (AMD EPYC, Intel Xeon).", "r²SCAN+rVV10 single point of a slab in our DFT code, 3 runs (54 to 198 atoms): 38 to 911 s each on 16 vCPUs (AMD EPYC, Intel Xeon)."]}